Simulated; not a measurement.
{"material": "Li2IrIn", "structure_type": "space group F-43m", "space_group": "F-43m (216)", "method": "Plane-wave PAW DFT, on a perfect, fully ordered crystal. r²SCAN, PBEsol and RPBE each relaxed it at 0 K within its space group, and searched its primitive cell for a lower electronic or magnetic state. Each keeps its own lattice. The main method is r²SCAN, whose lattice and moments any further method takes, with no such search. Spin–orbit coupling is left out unless it's named. The values are thermal means at 295 K over the interpolated bands' Fermi surface, of both spins. ρλ is the resistivity times the mean free path if every state has the same path, and at equal specularity and reflection a lower one usually means that walls and grain boundaries cost less. Its mean is that of the mean conductivity. The ballistic conductance is per area of the named plane. Sheets are counted in the double-zone scheme where the space group sticks bands together. A separate HSE06 run did search for a lower state, and the doubts give its result. These values have no lab check of their own.", "conventional_cell_by_method": {"r²SCAN": {"a_A": 6.2637}, "PBEsol": {"a_A": 6.2321}, "RPBE": {"a_A": 6.3746}}, "primitive_cell_in_r²SCAN": {"vectors_A": [[0.0, 3.1319, 3.1319], [3.1319, 0.0, 3.1319], [3.1319, 3.1319, 0.0]], "fractional_sites": [["Li", 0.0, 0.0, 0.0], ["Li", 0.25, 0.25, 0.25], ["Ir", 0.5, 0.5, 0.5], ["In", 0.75, 0.75, 0.75]]}, "by_method": {"r²SCAN": {"rho_lambda_1e-16_ohm_m2": 11.5, "ballistic_conductance_1e15_S_m2": {"(001)": 0.663, "(110)": 0.64, "(111)": 0.635, "mean over all planes": 0.65}, "area_of_both_spins_per_A2": 26.5, "mean_speed_1e5_m_s": 8.91, "states_per_eV_and_atom": 0.292}, "PBEsol": {"rho_lambda_1e-16_ohm_m2": 11.3, "ballistic_conductance_1e15_S_m2": {"(001)": 0.674, "(110)": 0.652, "(111)": 0.645, "mean over all planes": 0.661}, "area_of_both_spins_per_A2": 26.9, "mean_speed_1e5_m_s": 8.52, "states_per_eV_and_atom": 0.306}, "RPBE": {"rho_lambda_1e-16_ohm_m2": 12.1, "ballistic_conductance_1e15_S_m2": {"(001)": 0.635, "(110)": 0.611, "(111)": 0.608, "mean over all planes": 0.621}, "area_of_both_spins_per_A2": 25.3, "mean_speed_1e5_m_s": 8.1, "states_per_eV_and_atom": 0.324}, "r²SCAN with spin–orbit coupling": {"rho_lambda_1e-16_ohm_m2": 11.8, "ballistic_conductance_1e15_S_m2": {"(001)": 0.644, "(110)": 0.625, "(111)": 0.62, "mean over all planes": 0.633}, "area_of_both_spins_per_A2": 25.8, "mean_speed_1e5_m_s": 8.1, "states_per_eV_and_atom": 0.318}, "LAK": {"rho_lambda_1e-16_ohm_m2": 11.5, "ballistic_conductance_1e15_S_m2": {"(001)": 0.663, "(110)": 0.641, "(111)": 0.636, "mean over all planes": 0.65}, "area_of_both_spins_per_A2": 26.5, "mean_speed_1e5_m_s": 9.11, "states_per_eV_and_atom": 0.285}, "TASK": {"rho_lambda_1e-16_ohm_m2": 11.9, "ballistic_conductance_1e15_S_m2": {"(001)": 0.647, "(110)": 0.624, "(111)": 0.621, "mean over all planes": 0.633}, "area_of_both_spins_per_A2": 25.8, "mean_speed_1e5_m_s": 9.52, "states_per_eV_and_atom": 0.267}, "HSE06": {"rho_lambda_1e-16_ohm_m2": 11.3, "ballistic_conductance_1e15_S_m2": {"(001)": 0.679, "(110)": 0.649, "(111)": 0.648, "mean over all planes": 0.662}, "area_of_both_spins_per_A2": 27.0, "mean_speed_1e5_m_s": 10.1, "states_per_eV_and_atom": 0.261}}, "mean_rho_lambda": {"range_across_methods_as_percent_of_their_mean": 6.4, "over_copper's_in_the_same_functional": {"r²SCAN": 1.76, "PBEsol": 1.74, "RPBE": 1.74, "r²SCAN with spin–orbit coupling": 1.8, "LAK": 1.75, "TASK": 1.8, "HSE06": 1.72}}, "sheets_in_r²SCAN_at_0_K_with_at_least_1_percent_of_the_area": [{"copies": 1, "form": "open", "percent_of_the_area": 53.0, "mean_speed_1e5_m_s": 7.68}, {"copies": 1, "form": "closed, around holes", "percent_of_the_area": 37.0, "mean_speed_1e5_m_s": 11.1}, {"copies": 3, "form": "closed, around electrons", "percent_of_the_area": 11.0, "mean_speed_1e5_m_s": 7.34}], "percent_of_the_projected_states_within_0.1_eV_of_the_Fermi_level_in_r²SCAN": {"Li s": 7, "Li p": 3, "Ir s": 7, "Ir p": 2, "Ir d": 39, "In s": 5, "In p": 36}, "notes_on_the_results": {"doubts": ["In HSE06 the program warned of a possible lower state, with a gap or unpaired spins, though true metals can get that warning too. A search of the primitive cell found none."]}, "run_times": ["r²SCAN relaxation of the crystal, with a search for lower electronic states, in the DFT code (4 atoms): 35 s on 32 vCPUs (AMD EPYC).", "PBEsol relaxation of the crystal, with a search for lower electronic states, in the DFT code (4 atoms): 29 s on 32 vCPUs (AMD EPYC 9755).", "RPBE relaxation of the crystal, with a search for lower electronic states, in the DFT code (4 atoms): 31 s on 32 vCPUs (Intel Xeon).", "r²SCAN Fermi surface, in the DFT code (4 atoms): 16 s on 16 vCPUs (Intel Xeon).", "PBEsol Fermi surface, in the DFT code (4 atoms): 6 s on 16 vCPUs (AMD EPYC).", "RPBE Fermi surface, in the DFT code (4 atoms): 6 s on 16 vCPUs (AMD EPYC).", "r²SCAN with spin–orbit coupling Fermi surface, in the DFT code (4 atoms): 36 s on 16 vCPUs (Intel Xeon).", "LAK Fermi surface, in the DFT code (4 atoms): 12 s on 16 vCPUs (Intel Xeon).", "TASK Fermi surface, in the DFT code (4 atoms): 17 s on 16 vCPUs (Intel Xeon).", "HSE06 Fermi surface, in the DFT code (4 atoms): 14 s on 16 vCPUs (Intel Xeon 6975P-C).", "HSE06 Fermi surface after a search for lower electronic states, in the DFT code (4 atoms): 183 s on 16 vCPUs (Intel Xeon)."]}